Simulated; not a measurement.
{"material": "amorphous Ge₂₆Si₇Se₆₇", "family": "chalcogenide glasses", "design": {"Ge": 26, "As": 0, "Sb": 0, "Si": 7, "Ga": 0, "chalcogens": {"Se": 100}}, "nominal_atomic_percent": {"Ge": 26, "Si": 7, "Se": 67.0}, "method": "One small cell of this glass, which a learned potential quenched from the melt. r²SCAN-D3 in the DFT code relaxed the atoms without spin, in a cell whose volume the potential had set, and HSE06 was run on the result. A gap lies between a cell's highest filled and lowest empty levels at Γ. The gap without tail states leaves about four orbitals per hundred atoms out of each band. The formation energy is from the elements' crystals, with no correction. The quench is many orders of magnitude faster than any real melt's, and the glass has no hydrogen or pores, so a deposited film may be denser or lighter. This composition may crystallise or unmix when it is really melted. In tests r²SCAN-D3 lowered the potential's resting cells by 20 to 75 meV/atom, so the potential's structures are approximate.", "check_against_measurements": "None of these values has been checked against measurements.", "atoms_in_the_cell": {"Ge": 21, "Se": 54, "Si": 5}, "shows_crystalline_order": false, "formation_energy_ev_per_atom": -0.208, "r2scan_gap_ev": 0.965, "r2scan_gap_without_tail_states_ev": 1.731, "hse06_gap_ev": 1.421, "hse06_gap_without_tail_states_ev": 2.304, "relaxation": {"converged": true, "steps": 17, "energy_change_ev": -2.993, "largest_force_left_ev_per_angstrom": 0.062}, "structure_from_the_learned_potential": {"cubic_cell_side_angstrom": 13.782, "positions_angstrom": {"Ge": [[7.829, 0.889, 7.019], [1.703, 3.925, 2.401], [9.654, 10.364, 5.345], [13.508, 10.735, 13.291], [4.622, 3.614, 0.296], [11.036, 0.365, 5.496], [5.896, 12.053, 6.512], [8.365, 6.989, 12.422], [7.476, 4.508, 7.005], [12.859, 12.157, 2.697], [3.286, 10.078, 10.88], [1.792, 3.876, 6.388], [6.731, 1.441, 0.108], [5.778, 2.254, 10.347], [5.945, 8.703, 11.618], [5.998, 9.664, 4.644], [13.725, 9.789, 9.775], [2.963, 1.488, 12.036], [10.553, 12.531, 13.415], [12.959, 13.411, 11.0], [13.453, 1.603, 7.867]], "Se": [[3.596, 5.186, 1.742], [13.633, 5.341, 2.778], [6.095, 6.853, 13.087], [9.282, 5.555, 5.878], [1.247, 13.101, 3.076], [5.996, 5.683, 8.486], [2.702, 11.659, 9.207], [0.715, 2.588, 0.704], [9.344, 5.054, 11.458], [3.269, 3.062, 8.065], [1.129, 9.201, 11.887], [5.768, 8.613, 2.557], [6.955, 3.724, 0.685], [2.369, 2.523, 4.335], [1.086, 0.101, 6.677], [7.861, 0.024, 1.619], [8.264, 12.037, 0.108], [9.768, 8.544, 3.828], [11.794, 8.315, 7.331], [11.505, 13.668, 1.501], [10.793, 3.557, 0.924], [10.797, 0.36, 11.684], [6.782, 11.416, 8.601], [5.875, 3.846, 5.406], [12.317, 7.878, 9.559], [4.142, 10.736, 5.631], [4.32, 1.215, 0.608], [4.337, 0.272, 10.47], [1.536, 9.916, 8.026], [6.845, 6.535, 2.999], [8.867, 1.099, 4.881], [12.909, 5.624, 12.803], [11.26, 0.734, 7.827], [5.504, 0.561, 6.609], [6.754, 8.141, 6.272], [4.418, 8.25, 9.87], [0.344, 1.544, 10.149], [12.42, 1.847, 4.208], [9.805, 7.208, 0.497], [4.02, 3.859, 11.775], [8.668, 12.845, 8.334], [12.411, 11.74, 9.4], [8.386, 2.794, 8.361], [2.876, 5.978, 6.138], [13.379, 3.897, 7.182], [0.63, 12.869, 12.821], [4.918, 10.678, 12.482], [8.225, 8.851, 10.958], [13.462, 10.048, 1.789], [11.693, 11.815, 4.957], [11.265, 10.398, 12.658], [7.56, 1.175, 11.728], [7.579, 11.559, 4.669], [9.875, 9.647, 7.605]], "Si": [[0.663, 0.897, 4.588], [4.533, 4.681, 7.06], [8.159, 7.198, 4.763], [10.691, 5.359, 13.281], [12.961, 4.279, 0.864]]}}, "structure_relaxed_by_dft": {"cubic_cell_side_angstrom": 13.782, "positions_angstrom": {"Ge": [[7.816, 0.735, 6.898], [1.515, 4.225, 2.527], [10.085, 9.673, 6.203], [0.025, 10.211, 13.746], [4.462, 3.534, 0.471], [11.142, 0.636, 5.596], [6.043, 11.865, 6.166], [8.402, 7.241, 12.231], [7.414, 4.32, 6.828], [12.914, 12.413, 3.031], [3.395, 10.268, 10.303], [1.751, 4.185, 6.93], [6.595, 1.362, 0.16], [5.343, 2.154, 10.489], [5.982, 8.904, 11.265], [6.218, 9.521, 4.3], [0.155, 9.831, 9.195], [2.596, 1.31, 12.281], [10.639, 12.377, 13.68], [13.011, 13.12, 11.232], [13.4, 1.687, 8.193]], "Se": [[3.546, 5.215, 1.923], [13.446, 5.646, 2.737], [6.08, 6.852, 12.471], [9.166, 5.132, 5.492], [1.266, 13.593, 3.234], [6.257, 5.665, 8.459], [2.717, 11.954, 8.753], [0.619, 2.724, 0.952], [9.503, 5.42, 11.14], [3.382, 3.121, 8.259], [1.433, 9.183, 11.075], [6.324, 8.637, 2.104], [6.785, 3.651, 0.864], [2.158, 3.037, 4.609], [1.073, 0.457, 6.798], [7.716, 13.719, 1.681], [8.316, 11.941, 0.301], [9.868, 8.342, 4.038], [11.479, 7.507, 7.223], [11.535, 13.745, 1.646], [10.744, 3.682, 0.698], [10.851, 0.113, 11.85], [6.694, 11.331, 8.398], [5.585, 3.939, 5.393], [12.933, 7.684, 9.076], [4.298, 10.72, 5.064], [4.204, 1.163, 0.815], [3.977, 0.128, 10.74], [1.7, 10.238, 7.44], [6.923, 6.435, 2.701], [8.947, 1.035, 4.838], [12.955, 5.753, 12.75], [11.154, 1.059, 7.935], [5.594, 0.404, 6.209], [6.525, 7.855, 5.917], [4.799, 8.682, 9.204], [0.138, 1.5, 10.475], [12.363, 2.292, 4.416], [9.72, 7.252, 0.387], [3.829, 3.76, 11.992], [8.644, 12.642, 8.148], [12.418, 11.633, 9.451], [8.047, 2.602, 8.309], [2.829, 6.254, 6.628], [13.347, 4.049, 7.689], [0.726, 12.57, 12.938], [4.779, 10.722, 12.182], [8.303, 9.361, 11.178], [13.607, 10.306, 2.503], [11.964, 12.239, 5.217], [11.411, 10.268, 13.148], [7.285, 1.193, 11.748], [7.846, 11.229, 4.723], [9.331, 8.071, 7.927]], "Si": [[0.593, 1.314, 4.741], [4.546, 4.825, 7.224], [8.173, 6.986, 4.57], [10.694, 5.515, 13.077], [12.879, 4.439, 0.827]]}}, "run_times": ["a learned potential's quench at 0.5 K/ps in LAMMPS, 4 melts to a run, 4 runs (400 atoms): 5,730 to 5,756 s each on 4 vCPUs (AMD EPYC).", "a learned potential's quench of 6 small cells in LAMMPS (81 atoms): 237 s on 4 vCPUs (Intel Xeon).", "r²SCAN-D3 relaxation, 6 runs (80 to 81 atoms): 68 to 329 s each on 16 vCPUs (AMD EPYC, Intel Xeon).", "r²SCAN-D3 single point, 6 runs (80 to 81 atoms): 10 to 36 s each on 16 vCPUs (AMD EPYC, Intel Xeon).", "HSE06 single point, 6 runs (80 to 81 atoms): 28 to 50 s each on 16 vCPUs (AMD EPYC)."]}